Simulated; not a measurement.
{"series": "Diffusion of the N vacancy along grain boundaries of ZrN (rock salt)", "what_changes": "the boundary", "about": "These values are gathered from the members' own records, and the series may have further members that aren't given here. A pair of members is compared in the methods that have both. The methods disagree on it if two put it in opposite orders, each by more than any stated margin, and it's otherwise too close to tell if one is within that margin. Signs are counted likewise. A percentage is null where the mean size is within the margin. Agreement between methods doesn't show that they're right.", "quantities": [{"quantity": "migration barrier in the easiest direction, in eV", "methods_and_checks": ["r²SCAN forms and saddles in the DFT code, from a learned potential's search, with the other methods as single points on those structures, scaled to their own lattices. They're at 0 K, with one defect in a small periodic cell. Each migration barrier counts from the lowest state in its own cell, so a boundary that binds the mover can have a higher one than the crystal and still carry more. A migration barrier leaves out the cost of forming the defect. No antisites were sought. Too few measurements could be compared to pass or fail our migration barriers in conducting compounds. The mean error of r²SCAN was 1.56 eV for 3 loosely measured activation energies of guests in films of TiN (205% of their size, with all of ours too high). Such measurements disagree widely, and a film may have open gaps between its grains."], "members": [{"member": "Σ5 (210)[001] symmetric tilt boundary", "r²SCAN": 2.15, "PBEsol": 2.06, "RPBE": 1.88}, {"member": "Σ5 (310)[001] symmetric tilt boundary", "note": "For the N vacancy, at the boundary: in r²SCAN, the cell without the defect is magnetic, which may be an artefact.", "r²SCAN": 2.11, "PBEsol": 2.32, "RPBE": 1.95}], "agreement": {"margin": 0.05, "all methods": {"on_each_member's_sign": {"agree": 2, "disagree": 0}, "on_each_pair's_order": {"agree": 0, "disagree": 0, "too_close_to_tell": 1}}, "PBEsol against r²SCAN": {"on_each_member's_sign": {"agree": 2, "disagree": 0}, "on_each_pair's_order": {"agree": 0, "disagree": 0, "too_close_to_tell": 1}, "mean_difference": 0.06, "mean_absolute_difference_as_percent_of_the_mean_size": 7.0, "mean_absolute_difference_in_changes_between_members_as_percent_of_their_mean_size": null}, "RPBE against r²SCAN": {"on_each_member's_sign": {"agree": 2, "disagree": 0}, "on_each_pair's_order": {"agree": 0, "disagree": 0, "too_close_to_tell": 1}, "mean_difference": -0.215, "mean_absolute_difference_as_percent_of_the_mean_size": 10.1, "mean_absolute_difference_in_changes_between_members_as_percent_of_their_mean_size": null}}}, {"quantity": "segregation energy of the lowest state, in eV (negative where it's bound)", "methods_and_checks": ["r²SCAN forms and saddles in the DFT code, from a learned potential's search, with the other methods as single points on those structures, scaled to their own lattices. They're at 0 K, with one defect in a small periodic cell. Each migration barrier counts from the lowest state in its own cell, so a boundary that binds the mover can have a higher one than the crystal and still carry more. A migration barrier leaves out the cost of forming the defect. No antisites were sought. Too few measurements could be compared to pass or fail our migration barriers in conducting compounds. The mean error of r²SCAN was 1.56 eV for 3 loosely measured activation energies of guests in films of TiN (205% of their size, with all of ours too high). Such measurements disagree widely, and a film may have open gaps between its grains."], "members": [{"member": "Σ5 (210)[001] symmetric tilt boundary", "r²SCAN": 0.05, "PBEsol": 0.12, "RPBE": 0.22}, {"member": "Σ5 (310)[001] symmetric tilt boundary", "note": "For the N vacancy, at the boundary: in r²SCAN, the cell without the defect is magnetic, which may be an artefact.", "r²SCAN": -0.31, "PBEsol": -0.45, "RPBE": -0.32}], "agreement": {"margin": 0.05, "all methods": {"on_each_member's_sign": {"agree": 1, "disagree": 0, "too_close_to_tell": 1}, "on_each_pair's_order": {"agree": 1, "disagree": 0}}, "PBEsol against r²SCAN": {"on_each_member's_sign": {"agree": 1, "disagree": 0, "too_close_to_tell": 1}, "on_each_pair's_order": {"agree": 1, "disagree": 0}, "mean_difference": -0.035, "mean_absolute_difference_as_percent_of_the_mean_size": 58.3, "mean_absolute_difference_in_changes_between_members_as_percent_of_their_mean_size": 58.3}, "RPBE against r²SCAN": {"on_each_member's_sign": {"agree": 1, "disagree": 0, "too_close_to_tell": 1}, "on_each_pair's_order": {"agree": 1, "disagree": 0}, "mean_difference": 0.08, "mean_absolute_difference_as_percent_of_the_mean_size": 50.0, "mean_absolute_difference_in_changes_between_members_as_percent_of_their_mean_size": 50.0}}}, {"quantity": "migration barrier in the easiest direction less the perfect crystal's, in eV", "methods_and_checks": ["r²SCAN forms and saddles in the DFT code, from a learned potential's search, with the other methods as single points on those structures, scaled to their own lattices. They're at 0 K, with one defect in a small periodic cell. Each migration barrier counts from the lowest state in its own cell, so a boundary that binds the mover can have a higher one than the crystal and still carry more. A migration barrier leaves out the cost of forming the defect. No antisites were sought. Too few measurements could be compared to pass or fail our migration barriers in conducting compounds. The mean error of r²SCAN was 1.56 eV for 3 loosely measured activation energies of guests in films of TiN (205% of their size, with all of ours too high). Such measurements disagree widely, and a film may have open gaps between its grains."], "members": [{"member": "Σ5 (210)[001] symmetric tilt boundary", "r²SCAN": -1.36, "PBEsol": -1.56, "RPBE": -1.34}, {"member": "Σ5 (310)[001] symmetric tilt boundary", "note": "For the N vacancy, at the boundary: in r²SCAN, the cell without the defect is magnetic, which may be an artefact.", "r²SCAN": -1.39, "PBEsol": -1.3, "RPBE": -1.27}], "agreement": {"margin": 0.05, "all methods": {"on_each_member's_sign": {"agree": 2, "disagree": 0}, "on_each_pair's_order": {"agree": 0, "disagree": 0, "too_close_to_tell": 1}}, "PBEsol against r²SCAN": {"on_each_member's_sign": {"agree": 2, "disagree": 0}, "on_each_pair's_order": {"agree": 0, "disagree": 0, "too_close_to_tell": 1}, "mean_difference": -0.055, "mean_absolute_difference_as_percent_of_the_mean_size": 10.5, "mean_absolute_difference_in_changes_between_members_as_percent_of_their_mean_size": null}, "RPBE against r²SCAN": {"on_each_member's_sign": {"agree": 2, "disagree": 0}, "on_each_pair's_order": {"agree": 0, "disagree": 0, "too_close_to_tell": 1}, "mean_difference": 0.07, "mean_absolute_difference_as_percent_of_the_mean_size": 5.1, "mean_absolute_difference_in_changes_between_members_as_percent_of_their_mean_size": null}}}, {"quantity": "activation energy of that mover's dilute flux in the easiest direction less the perfect crystal's, in eV (with the segregation energy counted)", "methods_and_checks": ["r²SCAN forms and saddles in the DFT code, from a learned potential's search, with the other methods as single points on those structures, scaled to their own lattices. They're at 0 K, with one defect in a small periodic cell. Each migration barrier counts from the lowest state in its own cell, so a boundary that binds the mover can have a higher one than the crystal and still carry more. A migration barrier leaves out the cost of forming the defect. No antisites were sought. Too few measurements could be compared to pass or fail our migration barriers in conducting compounds. The mean error of r²SCAN was 1.56 eV for 3 loosely measured activation energies of guests in films of TiN (205% of their size, with all of ours too high). Such measurements disagree widely, and a film may have open gaps between its grains."], "members": [{"member": "Σ5 (210)[001] symmetric tilt boundary", "r²SCAN": -1.31, "PBEsol": -1.44, "RPBE": -1.12}, {"member": "Σ5 (310)[001] symmetric tilt boundary", "note": "For the N vacancy, at the boundary: in r²SCAN, the cell without the defect is magnetic, which may be an artefact.", "r²SCAN": -1.7, "PBEsol": -1.75, "RPBE": -1.59}], "agreement": {"margin": 0.05, "all methods": {"on_each_member's_sign": {"agree": 2, "disagree": 0}, "on_each_pair's_order": {"agree": 1, "disagree": 0}}, "PBEsol against r²SCAN": {"on_each_member's_sign": {"agree": 2, "disagree": 0}, "on_each_pair's_order": {"agree": 1, "disagree": 0}, "mean_difference": -0.09, "mean_absolute_difference_as_percent_of_the_mean_size": 6.0, "mean_absolute_difference_in_changes_between_members_as_percent_of_their_mean_size": 20.5}, "RPBE against r²SCAN": {"on_each_member's_sign": {"agree": 2, "disagree": 0}, "on_each_pair's_order": {"agree": 1, "disagree": 0}, "mean_difference": 0.15, "mean_absolute_difference_as_percent_of_the_mean_size": 10.0, "mean_absolute_difference_in_changes_between_members_as_percent_of_their_mean_size": 20.5}}}]}